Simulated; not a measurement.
{"subject": "Segregation of Hg to the Σ5 (210)[001] symmetric tilt boundary of Al (fcc)", "series": ["Guests at the Σ5 (210)[001] symmetric tilt boundary of Al (fcc), in which the guest changes", "Hg at the grain boundaries of Al (fcc), in which the boundary changes", "Hg at the Σ5 (210)[001] symmetric tilt boundary of fcc metals, in which the host changes"], "method": "Plane-wave PAW r²SCAN, at a cutoff of 390 eV, with no spin–orbit coupling, zero-point energy or entropy. The periodic cell has 160 sites and one guest for every 0.89 nm² of the boundary, 8.9 Å from its images. Its size is fixed, and its second boundary, whose atoms are held, is 14.8 Å away. The learned potential PET-MAD proposed forms at the boundary from 20 starts. r²SCAN relaxed 6 of those forms, mostly the likeliest to be lowest. The perfect crystal, in a cell of 256 sites, was searched likewise. The starts had the guest both on sites and in holes, and an atom that it replaces goes to the perfect crystal. A guest beside a vacancy wasn't tried, and a large one may lie lower there. Relaxations ran to 0.015 eV/Å, looser than the program's default, on 4 k-points with a Gaussian smearing of 0.25 eV. Each energy is a single point on 21 k-points, at a smearing of 0.15 eV, with a search for lower electronic states, extrapolated to no smearing. In those the program solves a few k-points and interpolates to the rest, which isn't its default, and the search's trials take a coarser mesh. The other cells' meshes are about as dense. The other methods are such single points on r²SCAN's lowest structures, scaled to their own volume of Al: PBEsol (330 eV, lengths × 1.0048) and RPBE (330 eV, lengths × 1.0177). Neighbours are an element's atoms up to 1.25 times as far as its nearest. A Bader charge is left out where the program warned that the basins are ill-defined. A segregation energy is a form's energy less that of the guest's lowest form in the perfect crystal, so a negative one means that the boundary binds it. Whether the guest would dissolve or precipitate isn't tested.", "known_errors": "In our tests on 14 cases in metals, twice the area moved the lowest segregation energy by 0.04 eV on average (6% of the mean size, and at most 0.20 eV), and the change in the work of separation by 0.05 eV on average (5% of the mean size, and at most 0.39 eV). Harder searches on other potentials found a form over 0.05 eV lower, in the bulk or at the boundary, in none of 40 random cases, and on the faces in 1 of 40.", "lab_check": "This sort missed its lab check, of segregation energies in metals. Differences between guests' enthalpies in one metal were off by 0.43 eV, or 139% of their measured size. The median of three of our higher-energy boundaries stood for a polycrystal. Ours is the lowest site's energy at 0 K, while a measurement is made hot, and averages over many sites.", "clean_boundary": {"method": "r²SCAN", "crystal": "fcc", "sigma": 5, "disorientation_deg": 36.87, "energy_J_m2": 0.65, "excess_volume_A": 0.49, "work_of_separation_J_m2": 1.67, "roomiest_hole_radius_A": 2.34, "roomiest_hole_radius_in_the_bulk_A": 2.0, "repeat_in_coincidence_cells": 1, "found_by": "A search of 1,592 trials on interatomic potentials, ranked by the learned PET-MAD, varied the grains' slide, the boundary's number of atoms and its repeat, at the crystal's composition. r²SCAN relaxed the lowest candidates, and this is the lowest of those that ended soundly, or the simplest that ties with it."}, "in_the_perfect_crystal": [{"form": "in place of Al", "r²SCAN": {"site_without_the_guest": {"neighbours": "12 Al at a mean 2.82 Å", "Voronoi_volume_A3": 15.9}, "guest_to_neighbours_A": {"Al": [2.88, 2.88, 2.88, 2.88, 2.88, 2.88, 2.88, 2.88, 2.88, 2.89, 2.89, 2.89]}, "guest_Voronoi_volume_A3": 17.0, "largest_move_of_the_host_A": 0.06, "guest_Bader_charge_e": -1.57}}], "at_the_boundary": [{"form": "in place of Al, on the plane (the roomiest site)", "such_places_per_nm2": 5.61, "r²SCAN": {"site_without_the_guest": {"neighbours": "12 Al at a mean 2.97 Å", "Voronoi_volume_A3": 19.2}, "guest_to_neighbours_A": {"Al": [2.92, 2.93, 2.96, 2.97, 2.97, 2.97, 3.08, 3.08, 3.09, 3.1, 3.11, 3.13]}, "guest_Voronoi_volume_A3": 20.3, "largest_move_of_the_host_A": 0.12, "segregation_energy_eV": -0.59}}, {"form": "in place of Al, 1.3 Å from the plane", "such_places_per_nm2": 11.21, "r²SCAN": {"site_without_the_guest": {"neighbours": "10 Al at a mean 2.80 Å", "Voronoi_volume_A3": 16.9}, "guest_to_neighbours_A": {"Al": [2.55, 2.81, 2.82, 2.82, 2.83, 2.84, 2.84, 3.01, 3.1, 3.11]}, "guest_Voronoi_volume_A3": 18.3, "largest_move_of_the_host_A": 0.14, "guest_Bader_charge_e": -1.74, "segregation_energy_eV": -0.53}}, {"form": "in place of Al, 2.0 Å from the plane", "such_places_per_nm2": 11.21, "r²SCAN": {"site_without_the_guest": {"neighbours": "11 Al at a mean 2.85 Å", "Voronoi_volume_A3": 17.5}, "guest_to_neighbours_A": {"Al": [2.79, 2.8, 2.8, 2.92, 2.93, 2.94, 2.94, 2.95, 3.03, 3.03, 3.09]}, "guest_Voronoi_volume_A3": 18.9, "largest_move_of_the_host_A": 0.12, "segregation_energy_eV": -0.44}}, {"form": "on a site of Al, whose atom it has pushed into a hole, on the plane", "such_places_per_nm2": 5.61, "r²SCAN": {"site_without_the_guest": {"neighbours": "12 Al at a mean 2.97 Å", "Voronoi_volume_A3": 19.2}, "guest_off_that_site_A": 0.43, "guest_to_neighbours_A": {"Al": [2.74, 2.75, 2.77, 2.92, 2.93, 2.94, 2.95, 3.19, 3.23, 3.36, 3.37, 3.4, 3.42]}, "guest_Voronoi_volume_A3": 19.6, "largest_move_of_the_host_but_for_the_pushed_atom_A": 0.28, "segregation_energy_eV": -0.24}}, {"form": "in place of Al, 2.9 Å from the plane", "such_places_per_nm2": 11.21, "r²SCAN": {"site_without_the_guest": {"neighbours": "12 Al at a mean 2.84 Å", "Voronoi_volume_A3": 16.1}, "guest_to_neighbours_A": {"Al": [2.78, 2.78, 2.88, 2.88, 2.88, 2.9, 2.93, 2.93, 2.94, 2.95, 2.98, 3.1]}, "guest_Voronoi_volume_A3": 17.4, "largest_move_of_the_host_A": 0.16, "segregation_energy_eV": -0.06}}, {"form": "in place of Al, 3.8 Å from the plane (the tightest site)", "such_places_per_nm2": 11.21, "r²SCAN": {"site_without_the_guest": {"neighbours": "12 Al at a mean 2.82 Å", "Voronoi_volume_A3": 15.9}, "guest_to_neighbours_A": {"Al": [2.79, 2.84, 2.84, 2.84, 2.85, 2.87, 2.87, 2.9, 2.94, 2.95, 2.98, 2.98]}, "guest_Voronoi_volume_A3": 17.0, "largest_move_of_the_host_A": 0.12, "segregation_energy_eV": 0.0}}], "lowest_form": {"segregation_energy_eV": {"r²SCAN": -0.59, "PBEsol": -0.41, "RPBE": -0.52}, "agreement": "The methods agree on the sign. In r²SCAN, PBEsol and RPBE the boundary binds the guest. They span 0.18 eV, or 31% of the largest."}, "cohesion": {"method": "The cell is parted at the weakest cut that was found for the clean boundary (others may be as weak) by 13 Å of vacuum, with a dipole correction, and relaxed. The change in the work of separation is the guest's energy on the faces less that in its lowest form at the boundary (Rice and Wang's measure), so a positive one strengthens it and a negative one embrittles it. This is ideal brittle parting, with no plasticity, and it matters only as far as the guest gathers there. r²SCAN relaxed 4 of the potential's forms on the faces.", "lab_check": "This sort passed its lab check, of the sign of a guest's effect on cohesion in metals. Most of those measurements are loose, and the size of the change is unchecked.", "with_the_guest_in_its_lowest_form_on_or_just_under_either_face": {"form": "in place of Al, 0.3 Å beyond the outermost plane of a face", "r²SCAN": {"site_without_the_guest": {"neighbours": "6 Al at a mean 2.76 Å"}, "guest_off_that_site_A": 0.31, "guest_to_neighbours_A": {"Al": [2.85, 2.88, 2.89, 2.94, 2.94, 2.98]}, "largest_move_of_the_host_A": 0.09, "guest_Bader_charge_e": -0.72, "change_in_work_function_eV": 0.04, "segregation_energy_eV": -1.12}, "change_in_work_of_separation_eV_per_guest": {"r²SCAN": -0.53, "PBEsol": -0.47, "RPBE": -0.63}, "at_this_coverage": {"r²SCAN": {"J_m2": -0.1, "percent_of_the_clean_work": -5.7}}, "agreement": "The methods agree on the sign. In r²SCAN, PBEsol and RPBE it lowers the work of separation of the boundary. They span 0.16 eV, or 25% of the largest."}, "with_the_guest_left_where_that_cut_finds_it": "the same form"}, "structure": {"about": "The lowest form at the boundary, relaxed in r²SCAN, in Å, from the guest outwards. The boundary is normal to z.", "cell": [[9.987, 4.466, 0.0], [0.0, 8.932, 0.0], [0.0, 0.0, 29.565]], "atoms": "Hg 0.00 0.00 0.00; Al -0.01 -2.62 1.29; Al 0.00 -2.64 -1.29; Al 2.02 -0.77 -2.03; Al 2.02 -0.75 2.04; Al -2.02 -0.76 -2.03; Al -2.03 -0.75 2.04; Al 2.04 1.92 -1.28; Al -2.04 1.92 -1.28; Al 2.03 1.93 1.29; Al -2.05 1.94 1.29; Al -0.01 1.02 -2.94; Al -0.01 1.04 2.95; Al 4.00 0.10 0.00; Al -4.00 0.10 0.00; Al 0.00 3.67 -1.98; Al -0.01 -1.62 3.85; Al 0.00 -1.64 -3.85; Al -0.01 3.68 1.99; Al -2.00 -4.39 0.00; Al 3.98 -2.53 1.28; Al 3.99 -2.55 -1.27; Al -3.99 -2.54 -1.27; Al -4.00 -2.53 1.28; Al 2.00 -3.45 2.92; Al -2.01 -3.45 2.92; Al 2.00 -3.47 -2.91; Al -2.01 -3.47 -2.92; Al 2.00 4.55 0.00; Al 4.00 1.02 -2.93; Al -4.01 1.01 -2.93; Al 4.00 1.03 2.94; Al -4.01 1.03 2.94; Al 2.00 0.13 -4.73; Al -2.00 0.13 -4.73; Al 2.00 0.15 4.73; Al -2.00 0.15 4.73; Al -2.01 2.82 -3.86; Al 2.01 2.82 -3.86; Al 2.00 2.84 3.87; Al -2.01 2.84 3.87; Al 3.99 -1.62 3.87; Al 4.00 -1.64 -3.87; Al -4.00 -1.64 -3.87; Al -4.01 -1.62 3.87; Al 4.00 3.72 -1.98; Al 4.00 3.74 1.99; Al 0.00 1.92 -5.62; Al 0.00 1.94 5.62; Al 0.00 -4.32 4.71; Al 0.00 -4.34 -4.71; Al 1.99 -2.53 5.61; Al -2.00 -2.53 5.61; Al -2.00 -2.55 -5.61; Al 1.99 -2.55 -5.61; Al 0.00 -0.75 -6.50; Al -0.01 -0.74 6.50; Al -4.01 -5.19 1.99; Al -4.01 -5.21 -1.98; Al 3.99 1.92 -5.62; Al -4.00 1.92 -5.62; Al 3.99 1.93 5.62; Al -4.00 1.93 5.62; Al -4.00 -4.32 4.73; Al -3.99 -4.33 -4.72; Al 3.99 -0.74 6.51; Al 3.99 -0.75 -6.51; Al -4.00 -0.75 -6.51; Al -4.00 -0.74 6.51; Al 3.99 4.60 -4.72; Al 3.99 4.61 4.73; Al 1.99 1.04 -7.41; Al 1.99 1.05 7.41; Al -2.00 1.04 -7.41; Al -2.00 1.05 7.41; Al 1.99 3.72 -6.51; Al 1.99 3.73 6.51; Al -0.01 -3.42 7.40; Al 0.00 -3.42 -7.40; Al -2.00 -5.20 6.51; Al -2.00 -5.21 -6.51; Al 1.99 -1.63 8.30; Al 1.99 -1.64 -8.30; Al -2.00 -1.63 -8.30; Al -2.00 -1.63 8.30; Al 0.00 2.83 -8.30; Al -0.01 2.84 8.30; Al -4.00 -3.42 7.41; Al -4.00 -3.42 -7.41; Al -0.01 0.17 -9.19; Al -0.01 0.17 9.19; Al 3.99 2.83 -8.30; Al 3.99 2.84 8.30; Al 3.99 0.17 9.19; Al 3.99 0.16 -9.20; Al -4.00 0.17 -9.19; Al -4.00 0.17 9.20; Al 3.99 5.51 -7.41; Al 3.99 5.52 7.41; Al -2.00 -4.30 -9.19; Al -2.01 -4.30 9.19; Al -0.01 -2.51 10.09; Al -0.01 -2.51 -10.09; Al 1.99 1.95 10.09; Al -2.01 1.95 10.09; Al 1.99 1.95 -10.09; Al -2.00 1.95 -10.09; Al 1.99 4.63 -9.19; Al 1.99 4.63 9.19; Al -4.00 -6.10 8.30; Al -4.00 -6.10 -8.30; Al 3.99 -2.51 10.09; Al 3.99 -2.51 -10.09; Al -4.00 -2.51 10.09; Al -4.00 -2.51 -10.09; Al 1.99 -0.74 10.94; Al -2.00 -0.74 10.94; Al 1.99 -0.74 -10.95; Al -2.00 -0.74 -10.95; Al -0.01 3.72 10.94; Al -0.01 3.73 -10.94; Al -0.01 1.08 11.88; Al 0.00 1.08 -11.89; Al 3.99 3.72 10.94; Al 3.99 3.73 -10.95; Al 1.99 -3.39 11.88; Al -2.00 -3.39 11.88; Al -2.00 -3.39 -11.89; Al 1.99 -3.39 -11.89; Al 3.99 1.08 11.88; Al -4.00 1.08 11.88; Al 3.99 1.08 -11.89; Al -4.00 1.08 -11.89; Al -4.00 -5.21 10.94; Al -4.00 -5.21 -10.95; Al -0.01 -1.62 12.81; Al -0.01 -1.62 -12.82; Al 1.99 2.85 12.81; Al -2.00 2.85 12.81; Al 1.99 2.85 -12.82; Al -2.00 2.85 -12.82; Al 3.99 -1.62 12.81; Al -4.00 -1.62 12.81; Al 3.99 -1.62 -12.82; Al -4.00 -1.62 -12.82; Al 1.99 0.18 13.51; Al -2.00 0.18 13.51; Al 1.99 0.18 -13.52; Al -2.00 0.18 -13.52; Al 0.00 -4.29 13.51; Al 0.00 -4.29 -13.52; Al -4.00 -4.29 13.51; Al -4.00 -4.29 -13.52; Al 3.99 4.64 13.51; Al 3.99 4.64 -13.52; Al 0.00 2.00 14.78; Al 1.99 -2.47 14.78; Al -2.00 -2.47 14.78; Al 3.99 2.00 14.78; Al -4.00 2.00 14.78"}, "run_times": ["relaxations with the learned potential PET-MAD, which propose the guest's sites, 3 runs (160 to 256 atoms): 165 to 297 s each on 16 vCPUs (AMD EPYC).", "r²SCAN relaxation, 18 runs (160 to 257 atoms): 38 to 122 s each on 8 vCPUs (AMD EPYC).", "r²SCAN single point, with a search for lower electronic states, in the DFT code, 6 runs (160 to 256 atoms): 17 to 27 s each on one H200.", "PBEsol stresses of the perfect crystal, for its lattice, in the DFT code (1 atoms): 4 s on 16 vCPUs (AMD EPYC).", "PBEsol single point, with a search for lower electronic states, in the DFT code, 6 runs (160 to 256 atoms): 13 to 21 s each on one H200.", "RPBE stresses of the perfect crystal, for its lattice, in the DFT code (1 atoms): 4 s on 16 vCPUs (AMD EPYC).", "RPBE single point, with a search for lower electronic states, in the DFT code, 6 runs (160 to 256 atoms): 15 to 23 s each on one H200.", "r²SCAN single point, with a search for lower electronic states, in the DFT code, 6 runs (160 to 161 atoms): 154 to 200 s each on 16 vCPUs (AMD EPYC)."]}